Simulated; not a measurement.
{"material": "Fdd2 Y₃Ge₅(011) on Pmc2₁ InGaN₂(100) [wurtzite (11-20)]", "family": "metals on semiconductors and insulators", "design": {"substrate": "InGaN2", "film": "Y3Ge5", "fit": 1}, "method": "One abrupt interface between two stoichiometric slabs in vacuum, at 0 K, with the film strained to the substrate. Indices are on the axes of each space group's standard setting. Each crystal was relaxed beforehand in r²SCAN+rVV10 in VASP. The learned potential PET-MAD ranked its faces and endings, and with D3 chose the arrangement, and but for magnetic metals and some other magnets set the film's thinning and inner displacements and each slab's far face, which DFT holds as they are. r²SCAN+rVV10 in our DFT code (PAW, 480 eV, dipole correction) relaxed up to 6 Å on each side of the interface, and the same atoms of each slab alone, for up to three pairs of endings. The values are those of the pair with the highest work of separation less the cost of its two cuts, which is the potential's less what the bare slabs gain in DFT. Band edges are those of the unstrained bulk crystals in HSE06, plus any spin–orbit shift from r²SCAN in VASP, lined up by the atoms' potentials in each slab's middle, and followed to the interface along any field there.", "check_against_measurements": {"summary": "The barriers were compared with published measurements on 249 pairs, whatever face was measured and with a pair's two barriers related by its measured gap, and were 0.45 eV off for electrons and 0.53 for holes (root mean square), with the largest misses on wide gaps. Their differences between two substrates under one metal beat predicting none, though for electrons only narrowly without the gaps of over 5 eV, but those between two metals on one substrate didn't: they were 0.44 eV off against 0.38, though 70% of those measured at 0.2 eV or more had the right sign. The works were compared with those of 62 pairs, mostly from liquid drops on ceramics or glass and then raised by 28% (the median by which the solid metals' calculated surface energies exceed their liquids' measured surface tensions), and were 0.76 J/m² too high on average, most of all on nitrides, SiC and diamond, and their differences were worse than predicting none (1.04 against 0.54 J/m²). The dipole is unchecked. Where two metals' barriers were calculated to differ by 0.65 eV or more, the measured difference was typically a third of that, so a ranking of metals is the calculation's, and may not hold in real contacts. The 25 electron barriers that were calculated at 0.6 eV or less, with 1.5 eV or more for holes, were 0.5 eV too low on average. About a fifth of the library was added after this comparison: most of its magnets, ordered alloys and semimetals, every crystal of over 24 atoms, and those with Pr, Nd or a noble gas. Eleven electron barriers with those metals, seven of them Cr's, were then 0.77 eV off, or 0.43 without Cr on BN, which was 2.2 eV too low. Three more were stopped unfinished.", "properties": {"electron barrier": {"bar": "missed, with an error in a change of substrate of 0.63 eV, against a bar of 0.40 and 1.31 for predicting no change", "least_change_taken_as_resolved": "0.65 eV"}, "hole barrier": {"bar": "missed, with an error in a change of substrate of 0.80 eV, against a bar of 0.40 and 1.71 for predicting no change", "least_change_taken_as_resolved": "0.8 eV"}}, "failed": {"a barrier's change between two metals on one substrate": "an error of 0.44 eV, against a bar of 0.40 and 0.38 for predicting no change", "work of separation": "an error in a change of 1.04 J/m², against a bar of 0.45 and 0.54 for predicting no change"}}, "known_limit": "Against measurements of liquid metals on crystals with a gap, this method's works of separation did worse than predicting no change. They are those of ideal, clean faces, and can be many times the measured ones, above all on diamond, SiC and nitrides.", "warnings": ["Under this face, InGaN₂'s ordered cell has planes with unlike shares of In and Ga, where a random alloy's are alike. So its bare levels and the values belong to this ordering and ending, and needn't be the alloy's.", "InGaN₂ is a small ordered cell, which stands for a crystal whose mixed atoms are usually disordered. Its gap and band edges may differ from a random one's by a few tenths of an eV.", "Nothing tests how far the two crystals would react in time, or whether this interface could be grown. Other faces, endings or oxygen contents can give very different values."], "caution": "Some of these results are doubtful; see the notes after them.", "substrate": {"formula": "InGaN2", "space_group": "Pmc2_1", "lattice_lengths_A": [3.341, 5.848, 5.45], "face": "(100)", "cells_in_the_ending": 1, "outer_planes_before_relaxing": "In₂N₂, Ga₂N₂ at 1.7 Å", "on_the_relaxed_bare_face": "each element's outermost atom lies at a depth of 0.0 Å for N, 0.1 Å for In and 1.6 Å for Ga", "hse06_gap_eV": 1.59, "r2scan_rvv10_gap_without_spin_orbit_coupling_eV": 0.82, "spin_orbit_coupling_included": true, "bare_ionisation_energy_eV": 5.53, "bare_electron_affinity_eV": 3.94}, "film": {"formula": "Y3Ge5", "space_group": "Fdd2", "lattice_lengths_A": [5.744, 17.311, 13.691], "face": "(011)", "cells_in_the_ending": 1, "outer_planes_before_relaxing": "Ge₂, Y₂ at 0.9 Å, Ge₂ at 1.4 Å, Ge₂ at 1.7 Å", "on_the_relaxed_bare_face": "each element's outermost atom lies at a depth of 0.0 Å for Ge and 1.1 Å for Y", "note": "The lattice lengths are the unstrained crystal's, and the bare levels the strained film's.", "bare_work_function_eV": 4.27}, "fit": "1 cell of Y₃Ge₅(011) on 2 of InGaN₂(100), with [100] along [010], in 63.7 Å² and 160 atoms; the film is strained by +1.8% and −1.2% in the plane and +0.1% along its normal", "values": {"electron_barrier_eV": -0.07, "hole_barrier_eV": 1.67, "work_of_separation_J_per_m2": 2.2, "shortest_distance_across_A": 1.92, "interface_dipole_eV": 0.41}, "standard_errors": {"electron_barrier_eV": 0.2, "hole_barrier_eV": 0.2, "interface_dipole_eV": 0.2}, "definitions": {"electron_barrier_eV": "The substrate's conduction edge less the Fermi level.", "hole_barrier_eV": "The Fermi level less the substrate's valence edge.", "work_of_separation_J_per_m2": "The energy to part the interface into two relaxed slabs, with the film still strained.", "shortest_distance_across_A": "The shortest distance between an atom of the substrate and one of the film.", "interface_dipole_eV": "How far joining raises the film's levels against the substrate's, from where a common vacuum level puts them.", "standard_errors": "Rough allowances for tied endings, a field in a slab, charge in r²SCAN's bands or a semimetal's gap on the k-mesh. They aren't statistical, and leave out the method's own error."}, "search": ["the learned potential PET-MAD, with D3's dispersion, relaxed 64 placings of 4 pairs of endings, and has a work of separation of 2.25 J/m² for this one", "InGaN₂ ends, before relaxing and in one cell of its face, in In₂N₂, Ga₂N₂ at 1.7 Å", "Y₃Ge₅ ends, before relaxing and in one cell of its face, in Ge₂, Y₂ at 0.9 Å, Ge₂ at 1.4 Å, Ge₂ at 1.7 Å", "InGaN₂'s indices are on its ordered cell's axes, and its (100) is the (11-20) face of its parent wurtzite"], "other_endings": ["in the same DFT with Y₃Ge₅ ending in Y₂, Ge₂ at 0.5 Å, Ge₂ at 0.8 Å, Y₂ at 1.8 Å, which ranks 0.29 J/m² behind: electron barrier 0.14 eV, hole barrier 1.45 eV, dipole −1.10 eV and work of separation 1.87 J/m², with a bare work function of 2.97 eV for Y₃Ge₅ and Y–N nearest across (its joined cell's furthest atom, of Ge, moved 0.47 Å; less sure, for charge in r²SCAN's own bands)", "in the same DFT with InGaN₂ ending in Ga₂N₂, In₂N₂ at 1.7 Å, which ranks 0.47 J/m² behind: electron barrier −0.26 eV, hole barrier 1.85 eV, dipole −0.58 eV and work of separation 1.74 J/m², with a bare ionisation energy of 6.71 eV for InGaN₂ and Ge–N nearest across (its joined cell's furthest atom, of Ge, moved 1.96 Å; less sure, for charge in r²SCAN's own bands, a negative barrier, a rearranged joined cell and a rearranged bare slab)"], "bonding": "shortest distance across 1.92 Å (Ge–N, the film's atom first); contacts within 1.17 times their covalent radii and 0.7 Å of both atoms' shortest: Ge–N 3.1 per nm² at 1.92–1.94 Å, Y–N 3.1 per nm² at 2.24–2.29 Å, Ge–In 4.7 per nm² at 2.82–2.95 Å", "structure": {"cell_A": [[0.0, 5.848, 0.0], [-10.899, 0.0, 0.0], [0.0, 0.0, 51.2]], "symbols": "Ga Ga N N In In N N Ga Ga N N In In N N Ga Ga N N In In N N Ga Ga N N In In N N Ga Ga N N In In N N Ga Ga N N In In N N Ga Ga N N In In N N Ga Ga N N In In N N Ga Ga N N In In N N Ga Ga N N In In N N Ga Ga N N In In N N Ga Ga N N In In N N Ga Ga N N In In N N Ga Ga N N In In N N Y Y Ge Ge Ge Ge Y Y Ge Ge Ge Ge Y Y Ge Ge Y Y Ge Ge Ge Ge Y Y Ge Ge Ge Ge Y Y Ge Ge Y Y Ge Ge Ge Ge Y Y Ge Ge Ge Ge Y Y Ge Ge", "substrate_atoms": 112, "positions_from_the_learned_potential_A": [[-2.63, 3.64, 6.96], [-5.36, 2.21, 6.96], [-0.83, 3.78, 6.63], [-3.56, 2.07, 6.63], [-5.47, 4.88, 8.27], [-2.74, 0.97, 8.27], [-3.3, 4.76, 8.38], [-0.58, 1.09, 8.38], [-2.71, 3.85, 10.05], [-5.44, 2.0, 10.05], [-0.77, 3.78, 9.99], [-3.49, 2.07, 10.0], [-5.45, 4.84, 11.68], [-2.72, 1.01, 11.68], [-3.28, 4.77, 11.68], [-0.55, 1.08, 11.68], [-2.72, 3.86, 13.35], [-5.44, 1.99, 13.35], [-0.77, 3.76, 13.35], [-3.5, 2.09, 13.35], [-5.45, 4.84, 15.02], [-2.72, 1.01, 15.02], [-3.28, 4.77, 15.02], [-0.55, 1.08, 15.02], [-2.72, 3.86, 16.69], [-5.44, 1.99, 16.69], [-0.77, 3.76, 16.69], [-3.5, 2.09, 16.69], [-5.45, 4.84, 18.36], [-2.72, 1.01, 18.36], [-3.28, 4.77, 18.36], [-0.55, 1.08, 18.36], [-2.72, 3.86, 20.04], [-5.44, 1.99, 20.04], [-0.77, 3.76, 20.04], [-3.5, 2.09, 20.04], [-5.45, 4.84, 21.71], [-2.72, 1.01, 21.71], [-3.28, 4.77, 21.71], [-0.55, 1.08, 21.71], [-2.72, 3.86, 23.38], [-5.44, 1.99, 23.38], [-0.77, 3.76, 23.38], [-3.5, 2.09, 23.38], [-5.46, 4.83, 25.05], [-2.72, 0.98, 25.02], [-3.29, 4.76, 25.05], [-0.55, 1.05, 25.01], [-2.73, 3.84, 26.7], [-5.44, 1.97, 26.63], [-0.78, 3.73, 26.72], [-3.51, 2.06, 26.68], [-5.47, 4.7, 28.47], [-2.81, 0.96, 28.4], [-3.29, 4.69, 28.38], [-0.62, 0.92, 28.18], [-8.08, 3.64, 6.96], [-10.81, 2.21, 6.96], [-6.28, 3.78, 6.63], [-9.01, 2.07, 6.63], [-0.02, 4.88, 8.27], [-8.19, 0.97, 8.27], [-8.75, 4.76, 8.38], [-6.03, 1.09, 8.38], [-8.16, 3.85, 10.05], [-10.89, 2.0, 10.05], [-6.22, 3.78, 9.99], [-8.94, 2.07, 10.0], [-10.9, 4.84, 11.68], [-8.17, 1.01, 11.68], [-8.73, 4.77, 11.68], [-6.0, 1.08, 11.68], [-8.17, 3.86, 13.35], [-10.89, 1.99, 13.35], [-6.22, 3.76, 13.35], [-8.95, 2.09, 13.35], [-10.9, 4.84, 15.02], [-8.17, 1.01, 15.02], [-8.73, 4.77, 15.02], [-6.0, 1.08, 15.02], [-8.17, 3.86, 16.69], [-10.89, 1.99, 16.69], [-6.22, 3.76, 16.69], [-8.95, 2.09, 16.69], [-10.9, 4.84, 18.36], [-8.17, 1.01, 18.36], [-8.73, 4.77, 18.36], [-6.0, 1.08, 18.36], [-8.17, 3.86, 20.04], [-10.89, 1.99, 20.04], [-6.22, 3.76, 20.04], [-8.95, 2.09, 20.04], [-10.9, 4.84, 21.71], [-8.17, 1.01, 21.71], [-8.73, 4.77, 21.71], [-6.0, 1.08, 21.71], [-8.17, 3.86, 23.38], [-10.89, 1.99, 23.38], [-6.22, 3.76, 23.38], [-8.95, 2.09, 23.38], [-10.9, 4.82, 25.05], [-8.19, 1.02, 25.06], [-8.72, 4.78, 25.06], [-6.03, 1.07, 25.01], [-8.2, 3.91, 26.75], [-0.01, 1.95, 26.63], [-6.25, 3.74, 26.75], [-8.97, 2.12, 26.78], [-0.06, 4.67, 28.51], [-8.19, 1.13, 28.49], [-8.74, 4.83, 28.42], [-6.03, 1.0, 28.22], [-4.33, 4.74, 44.56], [-9.78, 3.44, 44.57], [-4.95, 1.78, 44.38], [-10.4, 0.55, 44.38], [-1.47, 4.77, 44.23], [-6.92, 3.42, 44.24], [-2.08, 1.84, 43.23], [-7.52, 0.49, 43.23], [-10.03, 1.81, 42.15], [-4.57, 0.52, 42.15], [-2.66, 4.54, 41.96], [-8.12, 3.62, 41.98], [-10.75, 4.89, 41.37], [-5.3, 3.29, 41.37], [-1.04, 2.29, 40.52], [-6.47, 0.05, 40.52], [-8.59, 1.9, 39.52], [-3.14, 0.42, 39.52], [-9.06, 4.82, 38.91], [-3.61, 3.36, 38.91], [-5.69, 1.91, 38.71], [-0.22, 0.42, 38.72], [-6.28, 4.75, 37.81], [-0.82, 3.42, 37.81], [-3.33, 4.8, 36.82], [-8.78, 3.36, 36.82], [-6.87, 1.52, 36.5], [-1.44, 0.75, 36.54], [-4.04, 1.97, 36.03], [-9.51, 0.37, 36.03], [-5.18, 5.19, 35.13], [-10.61, 3.02, 35.12], [-1.9, 4.84, 34.15], [-7.32, 3.33, 34.12], [-2.31, 1.91, 33.6], [-7.78, 0.49, 33.42], [-9.83, 4.85, 33.42], [-4.4, 3.36, 33.24], [-10.5, 1.89, 32.47], [-5.04, 0.48, 32.46], [-7.79, 1.78, 31.19], [-2.25, 0.69, 31.39], [-0.38, 4.82, 31.42], [-5.85, 3.67, 31.1], [-8.49, 4.65, 30.64], [-2.91, 3.67, 30.41], [-0.38, 2.02, 29.72], [-5.11, 1.52, 29.81]], "relaxed_positions_A": [[-2.63, 3.64, 6.96], [-5.36, 2.21, 6.96], [-0.83, 3.78, 6.63], [-3.56, 2.07, 6.63], [-5.47, 4.88, 8.27], [-2.74, 0.97, 8.27], [-3.3, 4.76, 8.38], [-0.58, 1.09, 8.38], [-2.71, 3.85, 10.05], [-5.44, 2.0, 10.05], [-0.77, 3.78, 9.99], [-3.49, 2.07, 10.0], [-5.45, 4.84, 11.68], [-2.72, 1.01, 11.68], [-3.28, 4.77, 11.68], [-0.55, 1.08, 11.68], [-2.72, 3.86, 13.35], [-5.44, 1.99, 13.35], [-0.77, 3.76, 13.35], [-3.5, 2.09, 13.35], [-5.45, 4.84, 15.02], [-2.72, 1.01, 15.02], [-3.28, 4.77, 15.02], [-0.55, 1.08, 15.02], [-2.72, 3.86, 16.69], [-5.44, 1.99, 16.69], [-0.77, 3.76, 16.69], [-3.5, 2.09, 16.69], [-5.45, 4.84, 18.36], [-2.72, 1.01, 18.36], [-3.28, 4.77, 18.36], [-0.55, 1.08, 18.36], [-2.72, 3.86, 20.04], [-5.44, 1.99, 20.04], [-0.77, 3.76, 20.04], [-3.5, 2.09, 20.04], [-5.45, 4.84, 21.71], [-2.72, 1.01, 21.71], [-3.28, 4.77, 21.71], [-0.55, 1.08, 21.71], [-2.72, 3.86, 23.38], [-5.44, 1.99, 23.38], [-0.77, 3.76, 23.38], [-3.5, 2.09, 23.38], [-5.47, 4.83, 25.07], [-2.71, 0.99, 25.02], [-3.3, 4.76, 25.03], [-0.54, 1.05, 25.0], [-2.73, 3.83, 26.69], [-5.44, 1.96, 26.63], [-0.78, 3.72, 26.7], [-3.51, 2.06, 26.66], [-5.47, 4.69, 28.48], [-2.8, 0.97, 28.38], [-3.29, 4.69, 28.36], [-0.63, 0.91, 28.19], [-8.08, 3.64, 6.96], [-10.81, 2.21, 6.96], [-6.28, 3.78, 6.63], [-9.01, 2.07, 6.63], [-0.02, 4.88, 8.27], [-8.19, 0.97, 8.27], [-8.75, 4.76, 8.38], [-6.03, 1.09, 8.38], [-8.16, 3.85, 10.05], [-10.89, 2.0, 10.05], [-6.22, 3.78, 9.99], [-8.94, 2.07, 10.0], [-10.9, 4.84, 11.68], [-8.17, 1.01, 11.68], [-8.73, 4.77, 11.68], [-6.0, 1.08, 11.68], [-8.17, 3.86, 13.35], [-10.89, 1.99, 13.35], [-6.22, 3.76, 13.35], [-8.95, 2.09, 13.35], [-10.9, 4.84, 15.02], [-8.17, 1.01, 15.02], [-8.73, 4.77, 15.02], [-6.0, 1.08, 15.02], [-8.17, 3.86, 16.69], [-10.89, 1.99, 16.69], [-6.22, 3.76, 16.69], [-8.95, 2.09, 16.69], [-10.9, 4.84, 18.36], [-8.17, 1.01, 18.36], [-8.73, 4.77, 18.36], [-6.0, 1.08, 18.36], [-8.17, 3.86, 20.04], [-10.89, 1.99, 20.04], [-6.22, 3.76, 20.04], [-8.95, 2.09, 20.04], [-10.9, 4.84, 21.71], [-8.17, 1.01, 21.71], [-8.73, 4.77, 21.71], [-6.0, 1.08, 21.71], [-8.17, 3.86, 23.38], [-10.89, 1.99, 23.38], [-6.22, 3.76, 23.38], [-8.95, 2.09, 23.38], [-10.89, 4.82, 25.06], [-8.19, 1.03, 25.08], [-8.72, 4.77, 25.06], [-6.03, 1.06, 25.01], [-8.2, 3.91, 26.76], [-0.01, 1.95, 26.65], [-6.25, 3.73, 26.76], [-8.96, 2.11, 26.79], [-0.09, 4.66, 28.52], [-8.18, 1.11, 28.5], [-8.75, 4.82, 28.42], [-6.01, 0.98, 28.22], [-4.39, 4.8, 44.61], [-9.84, 3.49, 44.62], [-5.01, 1.83, 44.43], [-10.46, 0.61, 44.43], [-1.53, 4.82, 44.28], [-6.98, 3.47, 44.29], [-2.14, 1.9, 43.28], [-7.58, 0.54, 43.27], [-10.09, 1.87, 42.2], [-4.63, 0.57, 42.19], [-2.72, 4.59, 42.01], [-8.18, 3.68, 42.02], [-10.81, 4.94, 41.41], [-5.36, 3.34, 41.41], [-1.09, 2.34, 40.57], [-6.53, 0.1, 40.56], [-8.65, 1.96, 39.57], [-3.2, 0.48, 39.57], [-9.12, 4.87, 38.95], [-3.67, 3.41, 38.96], [-5.75, 1.96, 38.75], [-0.28, 0.47, 38.76], [-6.34, 4.81, 37.86], [-0.88, 3.47, 37.85], [-3.39, 4.85, 36.87], [-8.84, 3.42, 36.87], [-6.93, 1.57, 36.55], [-1.5, 0.8, 36.59], [-4.1, 2.02, 36.08], [-9.57, 0.42, 36.07], [-5.24, 5.24, 35.17], [-10.67, 3.07, 35.16], [-1.93, 4.88, 34.2], [-7.36, 3.4, 34.16], [-2.37, 1.95, 33.64], [-7.81, 0.54, 33.46], [-9.86, 4.89, 33.47], [-4.41, 3.42, 33.25], [-10.53, 1.91, 32.53], [-5.07, 0.53, 32.48], [-7.87, 1.82, 31.2], [-2.24, 0.71, 31.44], [-0.4, 4.79, 31.44], [-5.88, 3.64, 31.12], [-8.51, 4.69, 30.64], [-2.94, 3.69, 30.39], [-0.38, 2.05, 29.74], [-5.05, 1.48, 29.81]], "largest_force_eV_per_A": 0.022}, "notes_on_the_results": {"warnings": ["The Fermi level has reached r²SCAN's own conduction band, whose carriers hold it back, so the barriers are less sure. The edges are read just behind the relaxed atoms.", "A negative barrier's size isn't reliable, since the edges were corrected after the charge had settled, and the k-mesh misses the band's extremum. It means that there is little or no barrier, and that the other is about the gap.", "The joined cell has rearranged, moving an atom of Ge in Y₃Ge₅ by 1.9 Å, and another search could end elsewhere.", "Alone, the slab of Y₃Ge₅ has rearranged, moving an atom of Ge by 2.6 Å. Its bare levels are that slab's, and the work is measured against it."]}, "run_times": ["structure search with the learned potential PET-MAD and D3 (160 atoms): 337 s on 16 vCPUs (Intel Xeon).", "r²SCAN+rVV10 potentials and edges of a bulk crystal in our DFT code (8 atoms): 4 s on 16 vCPUs (AMD EPYC).", "HSE06 band edges of a bulk crystal in our DFT code (8 atoms): 22 s on 16 vCPUs (AMD EPYC).", "r²SCAN+rVV10 relaxation of a slab in our DFT code, 7 runs (48 to 160 atoms): 68 to 655 s each on 16 vCPUs (AMD EPYC).", "r²SCAN+rVV10 single point of a slab in our DFT code, 3 runs (160 atoms): 244 to 425 s each on 60 vCPUs (Intel Xeon).", "r²SCAN+rVV10 single point of a slab in our DFT code, 4 runs (48 to 112 atoms): 50 to 264 s each on 16 vCPUs (AMD EPYC, Intel Xeon)."]}